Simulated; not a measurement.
{"property": "cleavage with guests", "host": "Si", "host_structure": "diamond-cubic", "plane": "(1 1 1)", "guest": "Ge on Si sites", "coverage": "1.95 per nm², which is 1 in 4 of the plane's own cells", "series": ["The cleavage of diamond-cubic Si on (1 1 1), with guests on Si sites, 1 in 4 cells", "The cleavage of diamond-cubic Si on (1 1 1), with Ge on Si sites"], "definition": "The guests lie in an ordered sheet at the cut. The work of separation is the energy to part the crystal at a cut, per unit area, and so is the sum of the two new faces' energies. The rigid one moves the two sides apart with no atom relaxed, and the traction is its slope with the opening. The relaxed work's change for each guest is the guest's energy on the new face less that in the crystal, which is the segregation energy in Rice and Wang's theory of embrittlement. A negative one weakens the crystal. The number of guests is fixed, as in a fast fracture, and every cell is neutral. The relaxed work takes them from their lowest form in the crystal to their lowest on a face, and the rigid one parts the crystal as it has relaxed around them. The rigid values are those of one cut. The cut one layer further along, or one that leaves the guests on the other half, can be weaker. Other defects of the same atoms in the crystal, such as an interstitial guest beside a vacancy, weren't searched, and may be lower. The z axis is the plane's normal, so a slab's upper face is (1 1 1).", "method": "r²SCAN in VASP 6.6.1 (a patched build), on 48 sites that are 18.8 Å thick, in a cell of 7.69 × 7.69 Å at 60°, with about 12.5 Å of vacuum once they're apart. The learned potential PET-MAD ranked the plane's cuts, of which r²SCAN's lowest was taken, and searched the clean faces for a reconstruction in this cell. It then relaxed the guest from the faces' outermost Si sites, and from each sort of Si site in the crystal, in 101 relaxations. r²SCAN relaxed the lowest forms, and every value and structure here is DFT's. In the crystal the plane's lattice and the cell's lean were held, and its height relaxed on the coarser mesh, so the traction at no opening isn't quite zero. Moments were tried with the guest on a face. Proposed forms in which a layer peels off, or a whole dense plane of a clean face slides onto other sites, were left out, since in a metastable crystal they begin another phase. The slab's middle, with 16 of its atoms, was held as in the crystal. The rest was relaxed on 9 k-points, and the energy is on 25 k-points, with Gaussian smearing of 0.1 eV and, where its faces differ, a dipole correction. A relaxation had that only if the slab has a gap and its two vacuum levels differ by over 1 eV. The closed cell has the same points in the plane, and its cut was opened by lengthening its third vector, with fewer points along that as it opens. All values are from plane waves to 600 eV and the PAW datasets Si and Ge_d_GW. Stresses were corrected for the basis's Pulay stress. Moments, parallel on each face, were tried on the atoms that lose bonds, in the rigid cut and in any low slab with a gap under 0.6 eV. A magnetic state is given if it's over 4 meV lower, so where moments are just setting in, a traction can be too high by a few per cent of the peak. PBEsol and r²SCAN+rVV10 repeated the key energies, and the traction at r²SCAN's peak, as single points on its structures, strained to their own lattices, but for r²SCAN+rVV10, which is on r²SCAN's. HSE06 repeated the relaxed work on the unstrained structures and 4 k-points, with r²SCAN's change to the finer mesh added. The other functionals had the starting moments of r²SCAN's magnetic states, and tried no others. Bader's charges are from critic2. Its grid moves them by up to 0.07 e among the perfect crystal's like atoms, whose mean is given. In Si's buckled faces they make the raised atoms positive, though those are usually held to take the electrons, so they aren't a measure of how the dangling bonds are filled. Neighbours are listed out to 2.87 Å, or to 1.22 times the nearest one's distance if that is more, and gaps are those on the k-mesh. There is no spin–orbit coupling, zero-point motion or temperature.", "known_errors": "Values of this sort haven't been checked against measurements. In a few tests, a finer k-mesh, a thicker slab or single points in a second code, our DFT code, moved a guest's change in the relaxed work by about 0.01 eV, or under 1% of its cell's work. A harder search of 9 random cases moved none by over 0.01 eV. Those forms are included, but a face, or a guest on a site, may have a lower one too. The changes in the rigid work and the traction depend far more on the guest's form, and on how it lies to the cut: with N in AlN, two equally low forms give the first as 0.0 and −1.0 eV. ", "doubts": ["Some of these results are doubtful; see the notes after them."], "change_in_the_relaxed_work_eV_per_guest": {"r2SCAN": -0.23, "PBEsol": -0.24, "r2SCAN+rVV10": -0.21, "HSE06": -0.24}, "agreement_on_that_change": "The methods agree on the sign. They span 0.03 eV, or 13% of their mean size.", "change_in_the_relaxed_work_percent": {"r2SCAN": -2.3, "PBEsol": -2.7, "r2SCAN+rVV10": -2.0, "HSE06": -2.4}, "change_in_the_rigid_work_eV_per_guest": {"r2SCAN": -0.16, "PBEsol": -0.18, "r2SCAN+rVV10": -0.15}, "change_in_the_peak_traction_percent": {"r2SCAN": -1.6, "PBEsol": -1.9, "r2SCAN+rVV10": -1.5}, "agreement_on_the_traction's_change": "A method is within 1.5 percentage points of zero, so the sign is unsure. The methods span 0.4 percentage points, or 24% of their mean size.", "relaxed_work_of_separation_J_per_m2": {"with_guests": {"r2SCAN": 2.96, "PBEsol": 2.76, "r2SCAN+rVV10": 3.23, "HSE06": 2.98}, "clean": {"r2SCAN": 3.03, "PBEsol": 2.84, "r2SCAN+rVV10": 3.3, "HSE06": 3.06}}, "peak_traction_GPa": {"with_guests": {"r2SCAN": 21.9, "PBEsol": 21.0, "r2SCAN+rVV10": 22.4}, "clean": {"r2SCAN": 22.2, "PBEsol": 21.4, "r2SCAN+rVV10": 22.7}}, "cut": {"bonds_broken_in_the_cell": "4 Si–Si of 2.36 Å", "outermost_atoms": "4 Si on both faces", "gap_between_its_atomic_planes_ang": 2.36}, "perfect_crystal_r2SCAN": {"space_group": "Fd-3m (227)", "conventional_cell_to_which_the_indices_refer": {"a_ang": 5.44}, "gap_eV": 0.8, "atoms": [{"element": "Si", "neighbours_ang": "4 Si at 2.356", "bader_charge_e": 0.0}]}, "guest_in_the_crystal_r2SCAN": {"distance_from_the_cut's_middle_ang": 1.18, "neighbours_ang": "4 Si at 2.386", "bader_charge_e": -0.42, "expansion_along_the_normal_ang": 0.02, "gap_eV": 0.8, "starts_on_the_coarser_mesh": [{"start": "one of the search's", "ended": "as the one given"}, {"start": "a shake of the best", "energy_eV": 0.0}], "structure": {"cell_ang": [[7.693, 0.0, 0.0], [3.847, 6.663, 0.0], [0.0, 0.0, 18.868]], "atoms_ang": ["Si 1.923 1.110 1.216", "Si 3.851 2.223 1.974", "Si 3.850 2.223 4.330", "Si 5.770 3.331 5.120", "Si 5.770 3.331 7.473", "Si 7.693 4.442 8.255", "Si 7.693 4.441 10.611", "Si 9.617 5.552 11.390", "Si 9.617 5.552 13.742", "Si 11.536 6.660 14.536", "Si 11.519 6.650 16.889", "Si 3.846 4.442 1.179", "Si 5.770 5.547 1.974", "Si 5.770 5.549 4.330", "Si 7.693 6.663 5.112", "Si 7.693 6.663 7.469", "Si 9.617 7.773 8.255", "Si 9.617 7.774 10.611", "Si 11.540 8.883 11.398", "Si 11.540 8.884 13.756", "Si 13.463 9.998 14.536", "Si 13.463 10.019 16.889", "Si 15.386 11.105 17.689", "Si 5.770 1.109 1.179", "Si 7.689 2.223 1.974", "Si 7.690 2.223 4.330", "Si 9.617 3.331 5.112", "Si 9.617 3.331 7.469", "Si 11.540 4.442 8.255", "Si 11.541 4.441 10.611", "Si 13.463 5.552 11.398", "Si 13.463 5.552 13.756", "Si 15.390 6.660 14.536", "Si 15.408 6.650 16.889", "Si 17.310 7.773 17.689", "Si 7.694 4.442 1.179", "Si 9.617 5.552 1.968", "Si 9.617 5.552 4.326", "Si 11.540 6.663 5.112", "Si 11.540 6.663 7.469", "Si 13.463 7.773 8.255", "Si 13.463 7.773 10.612", "Si 15.386 8.883 11.398", "Si 15.387 8.884 13.756", "Si 17.310 9.994 14.542", "Si 17.310 9.994 16.899", "Si 19.234 11.105 17.689", "Ge 13.463 7.773 17.691"]}}, "guest_on_a_face_r2SCAN": {"face": "upper", "height_over_the_host's_outermost_atom_ang": 0.3, "neighbours_ang": "2 Si at 2.360, 1 Si at 2.447", "bader_charge_e": -0.17, "slab_gap_eV": 0.33, "ionisation_energy_of_the_highest_filled_level_which_may_be_a_surface_state_eV": 4.98, "starts_on_the_coarser_mesh": [{"start": "one of the search's", "ended": "as the one given"}, {"start": "one of the search's", "energy_eV": 0.09, "face": "upper", "height_over_the_host's_outermost_atom_ang": -0.52, "neighbours_ang": "2 Si at 2.325, 1 Si at 2.358"}, {"start": "one of the search's", "energy_eV": 0.52, "face": "upper", "height_over_the_host's_outermost_atom_ang": 0.96, "neighbours_ang": "3 Si at 2.442"}, {"start": "one of the search's", "energy_eV": 0.6, "face": "upper", "height_over_the_host's_outermost_atom_ang": -1.26, "neighbours_ang": "1 Si at 2.398, 2 Si at 2.422, 1 Si at 2.433"}, {"start": "a trial of moments", "energy_eV": 0.19, "face": "upper", "height_over_the_host's_outermost_atom_ang": 0.85, "neighbours_ang": "3 Si at 2.438", "moment_muB": 0.0}, {"start": "a trial of moments on every atom", "energy_eV": 0.19, "face": "upper", "height_over_the_host's_outermost_atom_ang": 0.85, "neighbours_ang": "3 Si at 2.438", "moment_muB": 0.0}, {"start": "a trial of moments on the proposal", "energy_eV": 0.0}, {"start": "a trial of moments on the proposal", "energy_eV": 0.09, "face": "upper", "height_over_the_host's_outermost_atom_ang": -0.51, "neighbours_ang": "2 Si at 2.325, 1 Si at 2.357"}, {"start": "a trial of moments on the proposal", "energy_eV": 0.19, "face": "upper", "height_over_the_host's_outermost_atom_ang": 0.81, "neighbours_ang": "3 Si at 2.437", "moment_muB": 0.0}, {"start": "a shake of the best", "energy_eV": 0.0}, {"start": "a shake of a magnetic form", "energy_eV": 0.17, "face": "upper", "height_over_the_host's_outermost_atom_ang": 0.75, "neighbours_ang": "3 Si at 2.436", "moment_muB": 0.0}], "structure": {"cell_ang": [[7.693, 0.0, 0.0], [3.847, 6.663, 0.0], [0.0, 0.0, 29.0]], "atoms_ang": ["Si 1.921 0.018 6.327", "Si 3.845 1.147 5.855", "Si 3.845 2.284 9.400", "Si 5.768 3.316 10.249", "Si 5.768 3.331 12.532", "Si 7.691 4.442 13.317", "Si 7.691 4.442 15.672", "Si 9.614 5.552 16.458", "Si 9.619 5.566 18.741", "Si 11.538 6.611 19.584", "Si 13.448 8.894 22.613", "Si 3.845 3.119 7.167", "Si 5.768 4.508 7.121", "Si 5.768 5.481 9.340", "Si 7.691 6.654 10.076", "Si 7.691 6.663 12.532", "Si 9.614 7.773 13.317", "Si 9.614 7.773 15.672", "Si 11.538 8.883 16.458", "Si 11.538 8.900 18.910", "Si 13.463 10.063 19.662", "Si 13.472 11.075 21.878", "Si 15.384 12.475 21.822", "Si 5.768 0.018 6.327", "Si 7.691 1.147 5.856", "Si 7.691 2.284 9.400", "Si 9.614 3.316 10.249", "Si 9.614 3.331 12.532", "Si 11.538 4.442 13.317", "Si 11.538 4.442 15.672", "Si 13.461 5.552 16.458", "Si 13.457 5.566 18.741", "Si 15.384 6.599 19.578", "Si 15.384 7.793 23.054", "Si 17.321 8.894 22.613", "Si 7.691 3.120 7.167", "Si 9.615 4.508 7.121", "Si 9.614 5.481 9.340", "Si 11.538 6.654 10.076", "Si 11.538 6.663 12.532", "Si 13.461 7.773 13.317", "Si 13.461 7.773 15.672", "Si 15.384 8.883 16.458", "Si 15.384 8.892 18.912", "Si 17.306 10.063 19.662", "Si 17.297 11.075 21.878", "Si 19.231 12.443 21.812", "Ge 11.538 7.722 23.351"]}}, "clean_slab_r2SCAN": {"ionisation_energy_of_the_highest_filled_level_which_may_be_a_surface_state_eV": 4.97, "largest_move_from_the_crystal's_sites_ang": 1.62, "gain_over_the_plane's_own_cell_by_reconstructing_J_per_m2": 0.12}, "rigid_opening_with_guests_r2SCAN": {"columns": ["opening_ang", "energy_J_per_m2", "traction_GPa", "gap_eV", "largest_moment_muB"], "rows": ["0 | 0.0 | 0.01 | 0.8 | –", "0.25 | 0.248 | 16.8 | 0.78 | –", "0.45 | 0.638 | 21.2 | 0.74 | –", "0.6 | 0.963 | 21.9 | 0.66 | –", "0.65 | 1.073 | 21.8 | 0.63 | –", "0.9 | 1.602 | 20.2 | 0.45 | –", "1.4 | 2.477 | 13.5 | 0.15 | 0.12", "2.2 | 3.003 | 2.6 | 0.38 | 0.29", "apart | 3.143 | – | 0.48 | 0.31"]}, "rigid_opening_clean_r2SCAN": {"columns": ["opening_ang", "energy_J_per_m2", "traction_GPa", "gap_eV", "largest_moment_muB"], "rows": ["0 | 0.0 | 0.01 | 0.81 | –", "0.25 | 0.252 | 17.1 | 0.78 | –", "0.45 | 0.648 | 21.6 | 0.74 | –", "0.6 | 0.979 | 22.2 | 0.7 | –", "0.65 | 1.09 | 22.2 | 0.68 | –", "0.9 | 1.627 | 20.5 | 0.51 | –", "1.4 | 2.517 | 13.9 | 0.2 | 0.09", "2.2 | 3.052 | 2.63 | 0.53 | 0.24", "apart | 3.193 | – | 0.68 | 0.26"]}, "notes_on_the_results": {"doubts": ["The clean slab's relaxation reaches its held middle, whose bonds changed by up to 4.2% and whose forces reach 0.6 eV/Å. So a thicker slab may give a lower work."]}, "run_times": ["r²SCAN relaxation of the crystal, in VASP (2 atoms): 70 s on 16 vCPUs (AMD EPYC).", "a search of cuts and their faces on the learned potential PET-MAD (12 atoms): 92 s on 16 vCPUs (AMD EPYC).", "r²SCAN relaxation of a slab, in VASP, 2 runs (12 atoms): 86 to 318 s each on 16 vCPUs (AMD EPYC).", "r²SCAN relaxation of a slab, from a shake, in VASP (12 atoms): 446 s on 16 vCPUs (AMD EPYC).", "a search of faces in a wider cell on the learned potential PET-MAD (48 atoms): 636 s on 16 vCPUs (AMD EPYC).", "r²SCAN relaxation of a slab, in VASP, 11 runs (48 atoms): 457 to 4,222 s each on 32 vCPUs (AMD EPYC, Intel Xeon).", "r²SCAN trial of moments, in VASP, 5 runs (48 atoms): 471 to 1,028 s each on 32 vCPUs (AMD EPYC, Intel Xeon).", "r²SCAN relaxation of a slab, from a shake, in VASP, 3 runs (48 atoms): 521 to 2,795 s each on 32 vCPUs (AMD EPYC).", "a search of a guest's sites on the learned potential PET-MAD (48 atoms): 460 s on 16 vCPUs (AMD EPYC).", "r²SCAN single point of the closed cell, in VASP, 5 runs (48 atoms): 79 to 318 s each on 32 vCPUs (AMD EPYC).", "r²SCAN single point of a slab, in VASP, 6 runs (48 atoms): 129 to 1,468 s each on 32 vCPUs (AMD EPYC, Intel Xeon).", "r²SCAN single point of a partly opened cut, in VASP, 14 runs (48 atoms): 268 to 1,266 s each on 32 vCPUs (AMD EPYC, Intel Xeon).", "PBEsol relaxation of the crystal, in VASP (2 atoms): 32 s on 16 vCPUs (AMD EPYC).", "PBEsol single point of the closed cell, in VASP, 2 runs (48 atoms): 143 to 170 s each on 32 vCPUs (AMD EPYC).", "PBEsol single point of a slab, in VASP, 4 runs (48 atoms): 252 to 402 s each on 32 vCPUs (AMD EPYC, Intel Xeon).", "PBEsol single point of a partly opened cut, in VASP, 2 runs (48 atoms): 130 to 192 s each on 32 vCPUs (AMD EPYC).", "r²SCAN+rVV10 single point of the closed cell, in VASP, 2 runs (48 atoms): 170 to 567 s each on 32 vCPUs (AMD EPYC).", "r²SCAN+rVV10 single point of a slab, in VASP, 4 runs (48 atoms): 288 to 1,001 s each on 32 vCPUs (AMD EPYC).", "r²SCAN+rVV10 single point of a partly opened cut, in VASP, 2 runs (48 atoms): 266 to 390 s each on 32 vCPUs (AMD EPYC, Intel Xeon).", "HSE06 single point of the closed cell, in VASP, 2 runs (48 atoms): 252 to 659 s each on 32 vCPUs (AMD EPYC).", "HSE06 single point of a slab, in VASP, 2 runs (48 atoms): 743 to 847 s each on 32 vCPUs (AMD EPYC, Intel Xeon).", "r²SCAN relaxation of the crystal with its guest, in VASP (48 atoms): 211 s on 32 vCPUs (AMD EPYC).", "r²SCAN relaxation of the crystal with its guest, from a shake, in VASP (48 atoms): 313 s on 32 vCPUs (AMD EPYC)."]}